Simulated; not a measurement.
{"series": "Adsorption of the compounds MCl4 on bare Cu₂O(111), beyond DFT", "what_changes": "the central atom M", "about": "These values are gathered from the members' own records, and the series may have further members that aren't given here. A pair of members is compared in the methods that have both. The methods disagree on it if two put it in opposite orders, each by more than any stated margin, and it's otherwise too close to tell if one is within that margin. Signs are counted likewise. A percentage is null where the mean size is within the margin. Agreement between methods doesn't show that they're right.", "quantities": [{"quantity": "adsorption energy, in eV", "methods_and_checks": ["Plane-wave PAW DFT, with one adsorbate in a periodic slab's cell. A learned potential proposed the poses, r²SCAN+rVV10 relaxed the best, and the other functionals took its lowest structure, which they relaxed again on metals and left as it was elsewhere, so another form may be lower in them. Each value is for the lowest structure found in which the adsorbate stays whole, counted from the clean slab and the free adsorbate, and is negative for binding. A member that reacted in every start, or in effect in its lowest structure, is missing. Reactions weren't searched for and no barrier was calculated, so a member with no remark on a lower product may be only metastable too. Members can also differ in their cell, as each one's coverage shows, and unlike surfaces in their slab's thickness and in how fully they're ended. The methods beyond DFT are single points on r²SCAN+rVV10's structures. The RPA takes the whole slab and PBEsol's orbitals, and rSE adds renormalised single excitations. A CCSD(T)-corrected value is RPA+rSE's on the slab, or failing that r²SCAN+rVV10's, plus CCSD(T)'s difference from it on a capped cluster."], "members": [{"member": "SiCl4", "note": "0.8 per nm²; Si bonded to the surface's O at 1.62 Å, with 1 Cu–O bond of the slab opened; counted from a metastable form of the clean slab; in r²SCAN+rVV10 its class is unchecked against measurements; its own record has a doubt; in RPA+rSE its class is unchecked against measurements; a value beyond DFT has a doubt. ", "RPA+rSE": -2.04, "RPA": -0.1, "r²SCAN+rVV10": -1.05, "rev-vdW-DF2": -0.87, "RPBE-D3": -0.98, "HSE06-D3": -0.79, "ωB97M-V": -0.27}, {"member": "TiCl4", "note": "0.8 per nm²; Ti bonded to the surface's O at 1.90 Å; counted from a metastable form of the clean slab; in r²SCAN+rVV10 its class is unchecked against measurements; its own record has a doubt; in RPA+rSE its class is unchecked against measurements; a value beyond DFT has a doubt", "RPA+rSE": -5.82, "RPA": -2.95, "r²SCAN+rVV10": -3.08, "rev-vdW-DF2": -2.71, "RPBE-D3": -2.66, "HSE06-D3": -3.47, "ωB97M-V": -3.16}], "agreement": {"margin": 0.05, "all methods": {"on_each_member's_sign": {"agree": 2, "disagree": 0}, "on_each_pair's_order": {"agree": 1, "disagree": 0}}, "RPA against RPA+rSE": {"on_each_member's_sign": {"agree": 2, "disagree": 0}, "on_each_pair's_order": {"agree": 1, "disagree": 0}, "mean_difference": 2.41, "mean_absolute_difference_as_percent_of_the_mean_size": 61.2, "mean_absolute_difference_in_changes_between_members_as_percent_of_their_mean_size": 24.6}, "r²SCAN+rVV10 against RPA+rSE": {"on_each_member's_sign": {"agree": 2, "disagree": 0}, "on_each_pair's_order": {"agree": 1, "disagree": 0}, "mean_difference": 1.87, "mean_absolute_difference_as_percent_of_the_mean_size": 47.5, "mean_absolute_difference_in_changes_between_members_as_percent_of_their_mean_size": 46.3}, "rev-vdW-DF2 against RPA+rSE": {"on_each_member's_sign": {"agree": 2, "disagree": 0}, "on_each_pair's_order": {"agree": 1, "disagree": 0}, "mean_difference": 2.14, "mean_absolute_difference_as_percent_of_the_mean_size": 54.5, "mean_absolute_difference_in_changes_between_members_as_percent_of_their_mean_size": 51.3}, "RPBE-D3 against RPA+rSE": {"on_each_member's_sign": {"agree": 2, "disagree": 0}, "on_each_pair's_order": {"agree": 1, "disagree": 0}, "mean_difference": 2.11, "mean_absolute_difference_as_percent_of_the_mean_size": 53.7, "mean_absolute_difference_in_changes_between_members_as_percent_of_their_mean_size": 55.6}, "HSE06-D3 against RPA+rSE": {"on_each_member's_sign": {"agree": 2, "disagree": 0}, "on_each_pair's_order": {"agree": 1, "disagree": 0}, "mean_difference": 1.8, "mean_absolute_difference_as_percent_of_the_mean_size": 45.8, "mean_absolute_difference_in_changes_between_members_as_percent_of_their_mean_size": 29.1}, "ωB97M-V against RPA+rSE": {"on_each_member's_sign": {"agree": 2, "disagree": 0}, "on_each_pair's_order": {"agree": 1, "disagree": 0}, "mean_difference": 2.21, "mean_absolute_difference_as_percent_of_the_mean_size": 56.4, "mean_absolute_difference_in_changes_between_members_as_percent_of_their_mean_size": 23.5}}}]}